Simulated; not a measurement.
{"formula": "MnNiAl12", "space_group": "Amm2", "property": "plasma frequency and Fermi velocity", "method": {"name": "r²SCAN", "program": "The DFT code and BoltzTraP2 26.3.1", "known_error": "In our tests on 28 metals, its plasma frequencies missed the measured ones by 13% in the median and were mostly too high, most of all in the magnets Fe and FeSn, at 1.7 and 2.6 times the measured."}, "notes": ["BoltzTraP2 interpolated the bands from 4232 irreducible k-points. The sums over the Fermi surface are at 300 K, without spin–orbit coupling. The plasma frequency is Drude's, unscreened. All electrons are taken to have one mean free path λ, which isn't calculated. Correlations that make electrons heavier are left out.", "These are the figures of the magnetic order that is given, and can change much with that order.", "The remaining notes are on the crystal's structure and ground state.", "r²SCAN can give a metal moments that are too large, or that the real one lacks, and can choose the wrong order."], "values": {"plasma_frequency_eV": 2.83, "rms_fermi_velocity_1e5_m_per_s": 3.62, "resistivity_times_mean_free_path_1e-16_ohm_m2": 24.6, "lowest_plasma_frequency_eV": 2.65, "highest_plasma_frequency_eV": 3.06, "resistivity_times_mean_free_path_along_best_axis_1e-16_ohm_m2": 23.4, "resistivity_times_mean_free_path_along_worst_axis_1e-16_ohm_m2": 27.4}, "structure": {"cell": {"a": 8.714, "b": 7.445, "c": 6.473}, "sites": [["Mn", "2a", 0, 0, 0], ["Ni", "2b", 0.5, 0, 0.0672], ["Al", "4c", 0.1508, 0, 0.6803], ["Al", "4c", 0.3481, 0, 0.3875], ["Al", "4d", 0, 0.18, 0.3304], ["Al", "4e", 0.5, 0.1826, 0.7387], ["Al", "8f", 0.2511, 0.1789, 0.0305]], "relaxed_in": "r²SCAN", "starting_structure": "a guess, made by putting other elements into another crystal's structure, and relaxing or resizing it with learned potentials"}, "ground_state": {"method": "r²SCAN", "program": "dft", "energy_above_hull_meV_per_atom": 44, "magnetic_order": "antiferromagnetic"}, "notes_on_the_results": {"notes": ["The plasma frequency is 3.06 eV along c, 2.76 along a and 2.65 along b, with a root mean square of 2.83. On their own k-mesh, these sums have 0.35 states per eV and atom at the Fermi level.", "The resistivity times λ is 23.4 × 10⁻¹⁶ Ω m² along c, 23.4 along a and 27.4 along b, with a harmonic mean of 24.6."]}, "run_times": {"this_property": ["r²SCAN single point with band energies, 23 runs (28 atoms, 240 k-points, spin-polarised): from 56 s (bands at 40 k-points) to 2.5 min (bands at 320 k-points) on 16 vCPUs (AMD EPYC), summing to 47 min.", "BoltzTraP2, band interpolation and Boltzmann transport, 5 runs (28 atoms, 18 bands): from 4 s (40 irreducible k-points) to 17 s (1,586 irreducible k-points) on 4 vCPUs (AMD EPYC), summing to 37 s.", "BoltzTraP2, band interpolation and Boltzmann transport (28 atoms, 18 bands, 4,232 irreducible k-points): 88 s on 32 vCPUs (AMD EPYC).", "Together these used 13 vCPU-hours."]}}